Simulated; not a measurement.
{"material": "Pnma NiGe(001) on Fm-3m BaO(100)", "family": "metals on semiconductors and insulators", "design": {"substrate": "BaO", "film": "NiGe", "fit": 1}, "method": "One abrupt interface between two stoichiometric slabs in vacuum, at 0 K, with the film strained to the substrate. Indices are on the axes of each space group's standard setting. Each crystal was relaxed beforehand in r²SCAN+rVV10 in VASP. The learned potential PET-MAD ranked its faces and endings, and with D3 chose the arrangement, and but for magnetic metals and some other magnets set the film's thinning and inner displacements and each slab's far face, which DFT holds as they are. r²SCAN+rVV10 in our DFT code (PAW, 480 eV, dipole correction) relaxed up to 6 Å on each side of the interface, and the same atoms of each slab alone, for up to three pairs of endings. The values are those of the pair with the highest work of separation less the cost of its two cuts, which is the potential's less what the bare slabs gain in DFT. Band edges are those of the unstrained bulk crystals in HSE06, plus any spin–orbit shift from r²SCAN in VASP, lined up by the atoms' potentials in each slab's middle, and followed to the interface along any field there.", "check_against_measurements": {"summary": "The barriers were compared with published measurements on 249 pairs, whatever face was measured and with a pair's two barriers related by its measured gap, and were 0.45 eV off for electrons and 0.53 for holes (root mean square), with the largest misses on wide gaps. Their differences between two substrates under one metal beat predicting none, though for electrons only narrowly without the gaps of over 5 eV, but those between two metals on one substrate didn't: they were 0.44 eV off against 0.38, though 70% of those measured at 0.2 eV or more had the right sign. The works were compared with those of 62 pairs, mostly from liquid drops on ceramics or glass and then raised by 28% (the median by which the solid metals' calculated surface energies exceed their liquids' measured surface tensions), and were 0.76 J/m² too high on average, most of all on nitrides, SiC and diamond, and their differences were worse than predicting none (1.04 against 0.54 J/m²). The dipole is unchecked. Where two metals' barriers were calculated to differ by 0.65 eV or more, the measured difference was typically a third of that, so a ranking of metals is the calculation's, and may not hold in real contacts. The 25 electron barriers that were calculated at 0.6 eV or less, with 1.5 eV or more for holes, were 0.5 eV too low on average. About a fifth of the library was added after this comparison: most of its magnets, ordered alloys and semimetals, every crystal of over 24 atoms, and those with Pr, Nd or a noble gas. Eleven electron barriers with those metals, seven of them Cr's, were then 0.77 eV off, or 0.43 without Cr on BN, which was 2.2 eV too low. Three more were stopped unfinished.", "properties": {"electron barrier": {"bar": "missed, with an error in a change of substrate of 0.63 eV, against a bar of 0.40 and 1.31 for predicting no change", "least_change_taken_as_resolved": "0.65 eV"}, "hole barrier": {"bar": "missed, with an error in a change of substrate of 0.80 eV, against a bar of 0.40 and 1.71 for predicting no change", "least_change_taken_as_resolved": "0.8 eV"}}, "failed": {"a barrier's change between two metals on one substrate": "an error of 0.44 eV, against a bar of 0.40 and 0.38 for predicting no change", "work of separation": "an error in a change of 1.04 J/m², against a bar of 0.45 and 0.54 for predicting no change"}}, "known_limit": "Against measurements of liquid metals on crystals with a gap, this method's works of separation did worse than predicting no change. They are those of ideal, clean faces, and can be many times the measured ones, above all on diamond, SiC and nitrides. Our DFT code often warns that a k-mesh, which is shifted off Γ, lacks the crystal's symmetry. For 107 bulk crystals with that warning, the HSE06 gaps were within 0.1 eV of VASP's. Its effect on the slabs is untested.", "warnings": ["Nothing tests how far the two crystals would react in time, or whether this interface could be grown. Other faces, endings or oxygen contents can give very different values."], "substrate": {"formula": "BaO", "space_group": "Fm-3m", "lattice_lengths_A": [5.516, 5.516, 5.516], "face": "(100)", "cells_in_the_ending": 1, "outer_planes_before_relaxing": "BaO, BaO at 2.8 Å", "on_the_relaxed_bare_face": "each element's outermost atom lies at a depth of 0.0 Å for Ba and 0.1 Å for O", "hse06_gap_eV": 3.23, "r2scan_rvv10_gap_without_spin_orbit_coupling_eV": 2.27, "spin_orbit_coupling_included": true, "bare_ionisation_energy_eV": 4.07, "bare_electron_affinity_eV": 0.84}, "film": {"formula": "NiGe", "space_group": "Pnma", "lattice_lengths_A": [5.315, 3.426, 5.777], "face": "(001)", "cells_in_the_ending": 1, "outer_planes_before_relaxing": "Ge, Ni at 0.6 Å, Ni at 1.3 Å, Ge at 1.9 Å", "on_the_relaxed_bare_face": "each element's outermost atom lies at a depth of 0.0 Å for Ge and 0.8 Å for Ni", "note": "The lattice lengths are the unstrained crystal's, and the bare levels the strained film's.", "bare_work_function_eV": 4.55}, "fit": "5 cells of NiGe(001) on 6 of BaO(100), with [120] along [01-3], in 91.3 Å² and 164 atoms; the film is strained by +1.8% and −1.5% in the plane and +0.0% along its normal", "values": {"electron_barrier_eV": 0.85, "hole_barrier_eV": 2.38, "work_of_separation_J_per_m2": 0.97, "shortest_distance_across_A": 1.83, "interface_dipole_eV": 2.86}, "standard_errors": {}, "definitions": {"electron_barrier_eV": "The substrate's conduction edge less the Fermi level.", "hole_barrier_eV": "The Fermi level less the substrate's valence edge.", "work_of_separation_J_per_m2": "The energy to part the interface into two relaxed slabs, with the film still strained.", "shortest_distance_across_A": "The shortest distance between an atom of the substrate and one of the film.", "interface_dipole_eV": "How far joining raises the film's levels against the substrate's, from where a common vacuum level puts them."}, "search": ["the learned potential PET-MAD, with D3's dispersion, relaxed 32 placings, and has a work of separation of 1.04 J/m² for this one", "BaO ends, before relaxing and in one cell of its face, in BaO, BaO at 2.8 Å", "NiGe ends, before relaxing and in one cell of its face, in Ge, Ni at 0.6 Å, Ni at 1.3 Å, Ge at 1.9 Å"], "other_endings": [], "bonding": "shortest distance across 1.83 Å (Ge–O, the film's atom first); contacts within 1.17 times their covalent radii and 0.7 Å of both atoms' shortest: Ge–O 2.2 per nm² at 1.83 Å, Ge–Ba 5.5 per nm² at 3.21–3.86 Å, Ni–Ba 9.9 per nm² at 3.28–3.96 Å", "structure": {"cell_A": [[3.901, 7.801, 0.0], [-7.801, 7.801, 0.0], [0.0, 0.0, 43.2]], "symbols": "Ba O Ba O Ba O Ba O Ba O Ba O Ba O Ba O Ba O Ba O Ba O Ba O Ba O Ba O Ba O Ba O Ba O Ba O Ba O Ba O Ba O Ba O Ba O Ba O Ba O Ba O Ba O Ba O Ba O Ba O Ba O Ba O Ba O Ba O Ba O Ba O Ba O Ba O Ba O Ba O Ba O Ba O Ge Ni Ni Ge Ge Ni Ni Ge Ge Ni Ni Ge Ge Ni Ni Ge Ge Ni Ni Ge Ge Ni Ni Ge Ge Ni Ni Ge Ge Ni Ni Ge Ge Ni Ni Ge Ge Ni Ni Ge Ge Ni Ni Ge Ge Ni Ni Ge Ge Ni Ni Ge Ge Ni Ni Ge Ge Ni Ni Ge Ge Ni Ni Ge Ge Ni Ni Ge Ge Ni Ni Ge Ge Ni Ni Ge Ge Ni Ni Ge", "substrate_atoms": 84, "positions_from_the_learned_potential_A": [[-3.9, 7.8, 6.86], [-1.96, 5.84, 7.0], [-1.95, 5.85, 9.59], [-3.91, 7.81, 9.53], [-3.9, 7.8, 12.37], [-1.95, 5.85, 12.37], [-1.95, 5.85, 15.13], [-3.9, 7.8, 15.13], [-3.9, 7.8, 17.89], [-1.95, 5.85, 17.89], [-1.93, 5.88, 20.65], [-3.88, 7.85, 20.7], [-0.08, 11.61, 23.25], [-2.0, 5.73, 23.17], [-3.9, 11.7, 6.86], [-1.96, 9.74, 7.0], [-1.95, 9.76, 9.59], [-3.91, 11.71, 9.53], [-3.9, 11.7, 12.37], [-1.95, 9.75, 12.37], [-1.95, 9.75, 15.13], [-3.9, 11.7, 15.13], [-3.9, 11.7, 17.89], [-1.95, 9.75, 17.89], [-2.0, 9.71, 20.66], [-3.91, 11.66, 20.77], [-3.81, 7.44, 23.76], [-1.98, 9.82, 24.0], [-3.9, 15.6, 6.86], [-1.96, 13.64, 7.0], [-5.85, 5.85, 9.59], [3.89, 7.81, 9.53], [3.9, 7.8, 12.37], [-1.95, 13.65, 12.37], [-1.95, 13.65, 15.13], [3.9, 7.8, 15.13], [3.9, 7.8, 17.89], [-1.95, 13.65, 17.89], [-5.84, 5.86, 20.62], [-7.72, 7.86, 20.65], [-4.0, 12.05, 23.62], [-5.82, 5.85, 23.18], [-0.0, 3.9, 6.86], [-5.86, 9.74, 7.0], [-5.85, 9.76, 9.59], [-0.01, 3.9, 9.53], [0.0, 3.9, 12.37], [-5.85, 9.75, 12.37], [-5.85, 9.75, 15.13], [0.0, 3.9, 15.13], [0.0, 3.9, 17.89], [-5.85, 9.75, 17.89], [-5.79, 9.77, 20.67], [0.06, 3.86, 20.75], [-7.7, 7.86, 23.29], [-5.67, 9.73, 23.91], [-0.0, 7.8, 6.86], [1.95, 5.84, 7.0], [1.95, 5.85, 9.59], [-0.01, 7.81, 9.53], [0.0, 7.8, 12.37], [1.95, 5.85, 12.37], [1.95, 5.85, 15.13], [0.0, 7.8, 15.13], [0.0, 7.8, 17.89], [1.95, 5.85, 17.89], [1.91, 5.83, 20.65], [-0.06, 7.84, 20.74], [-0.28, 3.87, 23.56], [2.08, 6.07, 23.16], [-0.0, 11.7, 6.86], [1.95, 9.74, 7.0], [-1.95, 1.95, 9.59], [-0.01, 11.71, 9.53], [-3.9, 3.9, 12.37], [1.95, 9.75, 12.37], [1.95, 9.75, 15.13], [-3.9, 3.9, 15.13], [-0.0, 11.7, 17.89], [1.95, 9.75, 17.89], [1.96, 9.73, 20.6], [-0.07, 11.65, 20.63], [0.24, 7.79, 23.61], [-1.95, 1.96, 23.15], [-5.2, 12.58, 36.34], [-6.11, 10.49, 35.8], [0.56, 4.97, 35.25], [1.43, 7.12, 34.74], [1.29, 3.5, 33.59], [2.15, 5.68, 33.04], [0.99, 8.0, 32.41], [0.13, 5.81, 31.78], [-5.18, 12.55, 30.74], [-6.04, 10.39, 30.08], [0.6, 4.91, 29.51], [1.43, 7.11, 29.08], [1.4, 3.52, 27.74], [2.23, 5.69, 27.46], [0.78, 7.8, 26.91], [0.25, 5.6, 26.32], [0.26, 9.46, 36.34], [-0.64, 7.36, 35.8], [-1.78, 9.65, 35.25], [-0.91, 11.81, 34.74], [-1.05, 8.18, 33.59], [-0.19, 10.36, 33.04], [-1.35, 12.68, 32.41], [-2.21, 10.49, 31.78], [0.27, 9.45, 30.77], [-0.65, 7.29, 30.15], [-1.77, 9.63, 29.6], [-0.88, 11.73, 28.86], [-1.31, 8.42, 27.7], [-0.08, 10.35, 27.12], [-1.47, 12.4, 26.61], [-2.13, 10.21, 25.79], [-5.98, 6.34, 36.34], [-2.98, 12.05, 35.8], [-4.13, 14.33, 35.25], [-7.15, 8.69, 34.74], [-3.39, 12.87, 33.59], [-6.43, 7.24, 33.04], [0.21, 1.76, 32.41], [3.25, 7.37, 31.78], [-5.97, 6.32, 30.75], [-2.93, 11.95, 30.04], [-4.1, 14.3, 29.57], [-7.09, 8.63, 28.9], [-3.28, 13.2, 27.69], [-6.16, 7.52, 26.99], [0.19, 1.78, 26.79], [3.14, 7.52, 26.4], [-0.52, 3.22, 36.34], [2.48, 8.93, 35.8], [-2.56, 3.41, 35.25], [-1.69, 5.56, 34.74], [-1.83, 1.94, 33.59], [-0.97, 4.12, 33.04], [-2.13, 6.44, 32.41], [-2.99, 4.25, 31.78], [-0.5, 3.23, 30.76], [2.58, 8.87, 30.15], [-2.55, 3.35, 29.53], [-1.67, 5.51, 28.97], [2.01, 9.61, 27.84], [-1.08, 3.97, 27.31], [-1.88, 6.44, 26.79], [-3.07, 4.53, 26.26], [-2.86, 7.9, 36.34], [-3.76, 5.8, 35.8], [-4.91, 8.09, 35.25], [-4.03, 10.25, 34.74], [-4.17, 6.62, 33.59], [-3.31, 8.8, 33.04], [-4.47, 11.12, 32.41], [-5.33, 8.93, 31.78], [-2.89, 7.89, 30.76], [-3.74, 5.7, 30.08], [-4.87, 8.02, 29.48], [-3.99, 10.14, 28.86], [-4.17, 6.52, 27.71], [-3.61, 8.69, 26.97], [-4.1, 11.23, 26.76], [-5.53, 9.56, 25.75]], "relaxed_positions_A": [[-3.9, 7.8, 6.86], [-1.96, 5.84, 7.0], [-1.95, 5.85, 9.59], [-3.91, 7.81, 9.53], [-3.9, 7.8, 12.37], [-1.95, 5.85, 12.37], [-1.95, 5.85, 15.13], [-3.9, 7.8, 15.13], [-3.9, 7.8, 17.89], [-1.95, 5.85, 17.89], [-1.92, 5.88, 20.64], [-3.87, 7.86, 20.7], [-0.04, 11.61, 23.24], [-1.91, 5.8, 23.15], [-3.9, 11.7, 6.86], [-1.96, 9.74, 7.0], [-1.95, 9.76, 9.59], [-3.91, 11.71, 9.53], [-3.9, 11.7, 12.37], [-1.95, 9.75, 12.37], [-1.95, 9.75, 15.13], [-3.9, 11.7, 15.13], [-3.9, 11.7, 17.89], [-1.95, 9.75, 17.89], [-1.98, 9.72, 20.67], [-3.9, 11.66, 20.77], [-3.78, 7.46, 23.74], [-1.99, 9.89, 24.04], [-3.9, 15.6, 6.86], [-1.96, 13.64, 7.0], [-5.85, 5.85, 9.59], [3.89, 7.81, 9.53], [3.9, 7.8, 12.37], [-1.95, 13.65, 12.37], [-1.95, 13.65, 15.13], [3.9, 7.8, 15.13], [3.9, 7.8, 17.89], [-1.95, 13.65, 17.89], [-5.84, 5.86, 20.61], [-7.72, 7.86, 20.63], [-3.97, 12.05, 23.63], [-5.8, 5.86, 23.16], [-0.0, 3.9, 6.86], [-5.86, 9.74, 7.0], [-5.85, 9.76, 9.59], [-0.01, 3.9, 9.53], [0.0, 3.9, 12.37], [-5.85, 9.75, 12.37], [-5.85, 9.75, 15.13], [0.0, 3.9, 15.13], [0.0, 3.9, 17.89], [-5.85, 9.75, 17.89], [-5.79, 9.77, 20.67], [0.07, 3.85, 20.75], [-7.71, 7.88, 23.28], [-5.66, 9.76, 23.97], [-0.0, 7.8, 6.86], [1.95, 5.84, 7.0], [1.95, 5.85, 9.59], [-0.01, 7.81, 9.53], [0.0, 7.8, 12.37], [1.95, 5.85, 12.37], [1.95, 5.85, 15.13], [0.0, 7.8, 15.13], [0.0, 7.8, 17.89], [1.95, 5.85, 17.89], [1.92, 5.84, 20.64], [-0.06, 7.84, 20.7], [-0.24, 3.86, 23.53], [2.1, 6.07, 23.13], [-0.0, 11.7, 6.86], [1.95, 9.74, 7.0], [-1.95, 1.95, 9.59], [-0.01, 11.71, 9.53], [-3.9, 3.9, 12.37], [1.95, 9.75, 12.37], [1.95, 9.75, 15.13], [-3.9, 3.9, 15.13], [0.0, 11.7, 17.89], [1.95, 9.75, 17.89], [1.96, 9.72, 20.58], [-0.05, 11.66, 20.62], [0.22, 7.75, 23.6], [-1.96, 1.96, 23.11], [-5.22, 12.57, 36.37], [-6.13, 10.48, 35.83], [0.53, 4.96, 35.28], [1.4, 7.12, 34.77], [1.27, 3.49, 33.62], [2.13, 5.67, 33.07], [0.97, 7.99, 32.44], [0.11, 5.8, 31.81], [-5.23, 12.52, 30.77], [-6.07, 10.34, 30.09], [0.56, 4.88, 29.52], [1.38, 7.12, 29.12], [1.38, 3.51, 27.72], [2.19, 5.68, 27.52], [0.71, 7.76, 26.97], [0.24, 5.54, 26.29], [0.24, 9.45, 36.37], [-0.67, 7.36, 35.83], [-1.81, 9.64, 35.28], [-0.94, 11.8, 34.77], [-1.07, 8.18, 33.62], [-0.21, 10.35, 33.07], [-1.37, 12.67, 32.44], [-2.23, 10.48, 31.81], [0.24, 9.45, 30.8], [-0.68, 7.26, 30.2], [-1.78, 9.63, 29.63], [-0.9, 11.75, 28.9], [-1.34, 8.5, 27.67], [-0.03, 10.42, 27.16], [-1.48, 12.45, 26.68], [-2.11, 10.25, 25.83], [-6.0, 6.33, 36.37], [-3.01, 12.04, 35.83], [-4.15, 14.32, 35.28], [-7.18, 8.68, 34.77], [-3.42, 12.86, 33.62], [-6.45, 7.23, 33.07], [0.19, 1.75, 32.44], [3.23, 7.36, 31.81], [-6.01, 6.31, 30.78], [-2.96, 11.92, 30.05], [-4.15, 14.26, 29.62], [-7.12, 8.56, 28.91], [-3.33, 13.26, 27.69], [-6.13, 7.5, 26.97], [0.18, 1.74, 26.82], [3.11, 7.48, 26.38], [-0.54, 3.21, 36.37], [2.45, 8.92, 35.83], [-2.59, 3.4, 35.28], [-1.72, 5.56, 34.77], [-1.85, 1.93, 33.62], [-0.99, 4.11, 33.07], [-2.15, 6.43, 32.44], [-3.01, 4.24, 31.81], [-0.52, 3.23, 30.79], [2.55, 8.86, 30.19], [-2.57, 3.33, 29.55], [-1.71, 5.5, 29.01], [2.01, 9.54, 27.88], [-1.15, 3.94, 27.36], [-1.84, 6.45, 26.87], [-3.07, 4.59, 26.23], [-2.88, 7.89, 36.37], [-3.79, 5.8, 35.83], [-4.93, 8.08, 35.28], [-4.06, 10.24, 34.77], [-4.2, 6.62, 33.62], [-3.33, 8.79, 33.07], [-4.49, 11.11, 32.44], [-5.35, 8.92, 31.81], [-2.91, 7.91, 30.8], [-3.77, 5.7, 30.14], [-4.9, 8.02, 29.52], [-4.01, 10.12, 28.88], [-4.14, 6.53, 27.76], [-3.63, 8.71, 26.96], [-4.09, 11.24, 26.81], [-5.53, 9.52, 25.78]], "largest_force_eV_per_A": 0.072}, "run_times": ["structure search with the learned potential PET-MAD and D3 (164 atoms): 187 s on 16 vCPUs (AMD EPYC).", "r²SCAN+rVV10 potentials and edges of a bulk crystal in our DFT code (2 atoms): 4 s on 16 vCPUs (AMD EPYC).", "HSE06 band edges of a bulk crystal in our DFT code (2 atoms): 5 s on 16 vCPUs (AMD EPYC).", "r²SCAN+rVV10 relaxation of a slab in our DFT code, 3 runs (80 to 164 atoms): 53 to 585 s each on 16 vCPUs (AMD EPYC, Intel Xeon).", "r²SCAN+rVV10 single point of a slab in our DFT code (164 atoms): 251 s on 60 vCPUs (Intel Xeon).", "r²SCAN+rVV10 single point of a slab in our DFT code, 2 runs (80 to 84 atoms): 87 to 130 s each on 16 vCPUs (Intel Xeon)."]}